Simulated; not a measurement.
{"formula": "KNbO2F2", "space_group": "P2_1/m", "property": "band gap", "method": {"name": "HSE06, without phonons or spin–orbit coupling, but for the values that name the coupling", "program": "dft"}, "notes": ["Coordinates of k are in the reciprocal axes of the conventional cell."], "values": {"band_gap_eV": 4.28, "gap_type": "indirect", "valence_top_at": "zone-boundary point k = (0.5, 0, 0)", "conduction_bottom_at": "Γ", "least_direct_gap_eV": 4.37, "least_direct_gap_at": "zone-boundary point k = (0.5, 0, 0)", "band_gap_with_spin_orbit_eV": 4.27}, "structure": {"cell": {"a": 4.011, "b": 5.913, "c": 8.15, "beta": 103.77}, "sites": [["K", "2e", 0.3317, 0.25, 0.6476], ["Nb", "2e", 0.0216, 0.25, 0.1529], ["O", "2a", 0, 0, 0], ["O", "2e", 0.5813, 0.25, 0.1689], ["F", "4f", 0.1699, 0.031, 0.3458]], "relaxed_in": "r²SCAN", "starting_structure": "a guess, made by putting other elements into another crystal's structure, and relaxing or resizing it with learned potentials"}, "ground_state": {"method": "r²SCAN", "program": "dft", "energy_above_hull_meV_per_atom": 0, "band_gap_eV": 3.25, "magnetic_order": "none"}, "notes_on_the_results": {"notes": ["The gap with spin–orbit coupling is HSE06's, less the 0.01 eV that the coupling takes from the gap in r²SCAN on this structure.", "The remaining notes are on the crystal's structure and ground state.", "The crystal's relaxation began in space group P2_1/c with 24 atoms in the primitive cell, and ended within 0.03 Å of the higher symmetry of space group P2_1/m."], "on_the_method": {"known_error": "In our tests on 35 oxides of early transition metals to which it gave over 4 eV, HSE06's gap was always wider than the measured one, mostly an edge of absorption, by 1.0 eV on average."}}, "run_times": {"this_property": ["HSE06 single point with band energies (12 atoms, 36 k-points, bands at 8 k-points): 18 s on 16 vCPUs (Intel Xeon).", "r²SCAN+SOC single point with band energies (12 atoms, 48 k-points, with a search for the band edges over many further k-points): 6 s on 16 vCPUs (AMD EPYC).", "Together these used 6.4 vCPU-minutes.", "Of these, the runs added for a study of the band edges with spin–orbit coupling (methods run: r²SCAN+SOC) used 96 vCPU-seconds.", "A calculation may also rest on runs that weren't added for it."]}}